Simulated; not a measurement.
{"material": "I4/mmm Rb₂HgO₂(001) on Pa-3 MgSe₂(100)", "family": "junctions of semiconductors and insulators", "design": {"substrate": "MgSe2", "film": "Rb2HgO2", "fit": 1}, "method": "One abrupt interface between two stoichiometric slabs in vacuum, at 0 K, with the film strained to the substrate. Indices are on the axes of each space group's standard setting. Each crystal was relaxed beforehand in r²SCAN+rVV10 in VASP. The learned potential PET-MAD ranked its faces and endings, and with D3 chose the arrangement, and but for magnetic metals and some other magnets set the film's thinning and inner displacements and each slab's far face, which DFT holds as they are. r²SCAN+rVV10 in our DFT code (PAW, 480 eV, dipole correction) relaxed up to 6 Å on each side of the interface, and the same atoms of each slab alone, for up to three pairs of endings. The values are those of the pair with the highest work of separation less the cost of its two cuts, which is the potential's less what the bare slabs gain in DFT. Band edges are those of the unstrained bulk crystals in HSE06, plus any spin–orbit shift from r²SCAN in VASP, lined up by the atoms' potentials in each slab's middle, and followed to the interface along any field there.", "check_against_measurements": {"summary": "The valence offsets were compared with published measurements on 103 pairs, whatever face was measured, and the conduction offsets on 40, many of them derived from measured gaps. They were 0.91 and 0.93 eV off (root mean square). Half of the valence offsets were within 0.38 eV, but 19 missed by over 1 eV, and the worst by 3.9 eV. Sorted afterwards, those with a face that is said to be made neutral by a partly filled plane, or with a warning of a field, did no better than predicting no change, and those with a gap of over 6 eV were about 1.2 eV off. The work and the dipole are unchecked. About a fifth of the library was added after this comparison: most of its magnets, ordered alloys and semimetals, every crystal of over 24 atoms, and those with Pr, Nd or a noble gas.", "properties": {"valence offset": {"bar": "missed, with a mean error in a change of 0.92 eV, against a bar of 0.35 and 1.76 for predicting no change", "least_change_taken_as_resolved": "0.95 eV"}, "conduction offset": {"bar": "missed, with a mean error in a change of 0.70 eV, against a bar of 0.35 and 1.42 for predicting no change", "least_change_taken_as_resolved": "0.95 eV"}}}, "known_limit": "Our DFT code often warns that a k-mesh, which is shifted off Γ, lacks the crystal's symmetry. For 107 bulk crystals with that warning, the HSE06 gaps were within 0.1 eV of VASP's. Its effect on the slabs is untested.", "warnings": ["Nothing tests how far the two crystals would react in time, or whether this interface could be grown. Other faces, endings or oxygen contents can give very different values."], "substrate": {"formula": "MgSe2", "space_group": "Pa-3", "lattice_lengths_A": [6.441, 6.441, 6.441], "face": "(100)", "cells_in_the_ending": 1, "outer_planes_before_relaxing": "Se₂, Mg₂ at 0.7 Å, Se₂ at 1.4 Å", "on_the_relaxed_bare_face": "each element's outermost atom lies at a depth of 0.0 Å for Se and 0.9 Å for Mg", "hse06_gap_eV": 2.67, "r2scan_rvv10_gap_without_spin_orbit_coupling_eV": 2.09, "spin_orbit_coupling_included": true, "bare_ionisation_energy_eV": 5.95, "bare_electron_affinity_eV": 3.29}, "film": {"formula": "Rb2HgO2", "space_group": "I4/mmm", "lattice_lengths_A": [4.087, 4.087, 14.263], "face": "(001)", "cells_in_the_ending": 1, "outer_planes_before_relaxing": "Rb, O at 0.4 Å, Hg at 2.4 Å", "on_the_relaxed_bare_face": "each element's outermost atom lies at a depth of 0.0 Å for Rb, 0.4 Å for O and 2.4 Å for Hg", "note": "The lattice lengths are the unstrained crystal's, and the bare levels the strained film's.", "hse06_gap_eV": 3.39, "r2scan_rvv10_gap_without_spin_orbit_coupling_eV": 2.46, "spin_orbit_coupling_included": true, "bare_ionisation_energy_eV": 3.63, "bare_electron_affinity_eV": 0.24}, "fit": "5 cells of Rb₂HgO₂(001) on 2 of MgSe₂(100), with [120] along [011], in 83.0 Å² and 147 atoms; the film is strained by −0.3% and −0.3% in the plane and +0.3% along its normal", "values": {"valence_offset_eV": 1.55, "conduction_offset_eV": 2.27, "work_of_separation_J_per_m2": 0.18, "shortest_distance_across_A": 3.57, "interface_dipole_eV": -0.78, "alignment": "staggered (type II), with the lower conduction edge in MgSe₂ and the higher valence edge in Rb₂HgO₂"}, "standard_errors": {}, "definitions": {"valence_offset_eV": "The film's valence edge less the substrate's.", "conduction_offset_eV": "The film's conduction edge less the substrate's.", "work_of_separation_J_per_m2": "The energy to part the interface into two relaxed slabs, with the film still strained.", "shortest_distance_across_A": "The shortest distance between an atom of the substrate and one of the film.", "interface_dipole_eV": "How far joining raises the film's levels against the substrate's, from where a common vacuum level puts them."}, "search": ["the learned potential PET-MAD, with D3's dispersion, relaxed 32 placings, and has a work of separation of 0.34 J/m² for this one", "MgSe₂ ends, before relaxing and in one cell of its face, in Se₂, Mg₂ at 0.7 Å, Se₂ at 1.4 Å", "Rb₂HgO₂ ends, before relaxing and in one cell of its face, in Rb, O at 0.4 Å, Hg at 2.4 Å"], "other_endings": [], "bonding": "shortest distance across 3.57 Å (Rb–Se, the film's atom first); contacts within 1.17 times their covalent radii and 0.7 Å of both atoms' shortest: Rb–Se 9.6 per nm² at 3.57–3.96 Å, Rb–Mg 1.2 per nm² at 4.17 Å", "structure": {"cell_A": [[6.441, 6.441, 0.0], [-6.441, 6.441, 0.0], [0.0, 0.0, 53.76]], "symbols": "Se Se Mg Mg Se Se Se Se Mg Mg Se Se Se Se Mg Mg Se Se Se Se Mg Mg Se Se Se Se Mg Mg Se Se Se Se Mg Mg Se Se Se Se Mg Mg Se Se Se Se Mg Mg Se Se Se Se Mg Mg Se Se Se Se Mg Mg Se Se Se Se Mg Mg Se Se Se Se Mg Mg Se Se Rb O Hg O Rb Rb O Hg O Rb Rb O Hg O Rb Rb O Hg O Rb Rb O Hg O Rb Rb O Hg O Rb Rb O Hg O Rb Rb O Hg O Rb Rb O Hg O Rb Rb O Hg O Rb Rb O Hg O Rb Rb O Hg O Rb Rb O Hg O Rb Rb O Hg O Rb Rb O Hg O Rb", "substrate_atoms": 72, "positions_from_the_learned_potential_A": [[3.93, 4.03, 6.86], [-0.71, 7.25, 6.86], [-0.12, 3.25, 7.79], [-3.1, 6.47, 7.79], [2.53, 2.61, 8.18], [0.69, 5.83, 8.18], [3.93, 5.73, 10.21], [-0.71, 8.95, 10.21], [-6.41, 6.42, 10.81], [3.18, 3.2, 10.8], [-3.91, 7.13, 11.53], [0.69, 3.91, 11.53], [3.91, 3.91, 13.38], [-0.69, 7.13, 13.38], [0.0, 3.22, 14.07], [-3.22, 6.44, 14.07], [2.53, 2.53, 14.75], [0.69, 5.76, 14.75], [3.91, 5.76, 16.6], [-0.69, 8.98, 16.6], [0.0, 0.0, 17.29], [3.22, 3.22, 17.29], [-3.91, 7.13, 17.97], [0.69, 3.91, 17.97], [3.91, 3.92, 19.81], [-0.7, 7.15, 19.81], [-0.04, 3.22, 20.51], [-3.19, 6.44, 20.52], [2.5, 2.52, 21.11], [0.71, 5.74, 21.11], [3.91, 5.84, 23.18], [-0.71, 9.06, 23.19], [-6.32, 6.5, 23.52], [3.08, 3.27, 23.51], [-3.95, 7.27, 24.52], [0.72, 4.06, 24.52], [-2.51, 4.03, 6.86], [-0.71, 0.81, 6.86], [-0.12, 9.69, 7.79], [3.34, 6.47, 7.79], [2.53, 9.05, 8.18], [-5.75, 5.83, 8.18], [-2.51, 5.73, 10.21], [-0.71, 2.51, 10.21], [0.03, 6.42, 10.81], [3.18, 9.64, 10.8], [2.53, 7.13, 11.53], [0.69, 10.35, 11.53], [-2.53, 3.91, 13.38], [-0.69, 0.69, 13.38], [-0.0, 9.66, 14.07], [3.22, 6.44, 14.07], [2.53, 8.98, 14.75], [-5.76, 5.76, 14.75], [-2.53, 5.76, 16.6], [-0.69, 2.53, 16.6], [0.0, 6.44, 17.29], [-3.22, 3.22, 17.29], [2.53, 7.13, 17.97], [0.69, 10.35, 17.97], [-2.53, 3.93, 19.81], [-0.7, 0.71, 19.81], [-0.03, 9.66, 20.51], [3.25, 6.44, 20.51], [2.51, 8.97, 21.12], [-5.74, 5.75, 21.12], [-2.53, 5.84, 23.21], [-0.7, 2.63, 23.19], [0.12, 6.48, 23.51], [3.08, 9.71, 23.53], [2.5, 7.28, 24.48], [0.7, 10.48, 24.49], [-4.97, 5.47, 46.9], [0.19, 1.61, 46.4], [0.18, 1.6, 44.43], [2.75, 9.33, 42.46], [-4.98, 5.46, 42.05], [0.18, 1.6, 39.68], [-4.98, 5.47, 39.27], [-4.98, 5.46, 37.29], [-4.98, 5.46, 35.3], [0.18, 1.6, 34.89], [-4.98, 5.47, 32.53], [0.17, 1.6, 32.14], [0.18, 1.61, 30.17], [2.78, 9.35, 28.21], [-4.94, 5.49, 27.67], [-1.11, 4.18, 46.9], [-2.39, 6.76, 46.4], [-2.4, 6.76, 44.43], [0.18, 1.6, 42.46], [-1.11, 4.18, 42.05], [-2.4, 6.75, 39.68], [-1.11, 4.18, 39.27], [-1.11, 4.18, 37.29], [-1.11, 4.18, 35.3], [-2.4, 6.75, 34.89], [-1.11, 4.18, 32.53], [-2.4, 6.75, 32.16], [-2.37, 6.77, 30.19], [0.19, 1.61, 28.22], [-1.08, 4.19, 27.62], [0.18, 8.05, 46.9], [-1.1, 10.63, 46.4], [-1.11, 10.62, 44.43], [1.46, 5.46, 42.46], [0.18, 8.04, 42.05], [-1.11, 10.62, 39.68], [0.18, 8.04, 39.27], [0.18, 8.04, 37.29], [0.18, 8.04, 35.3], [-1.11, 10.62, 34.89], [0.18, 8.04, 32.53], [-1.11, 10.62, 32.16], [-1.11, 10.62, 30.19], [1.47, 5.49, 28.22], [0.19, 8.12, 27.53], [4.05, 6.76, 46.9], [2.76, 9.34, 46.4], [2.76, 9.33, 44.43], [-1.11, 10.62, 42.46], [4.04, 6.75, 42.05], [2.75, 9.33, 39.68], [4.04, 6.75, 39.27], [4.04, 6.75, 37.29], [4.04, 6.75, 35.3], [2.75, 9.33, 34.89], [4.04, 6.75, 32.53], [2.75, 9.33, 32.14], [2.76, 9.33, 30.16], [-1.11, 10.62, 28.24], [4.04, 6.75, 27.64], [2.76, 2.89, 46.9], [1.47, 5.47, 46.4], [1.47, 5.47, 44.43], [-2.4, 6.75, 42.46], [2.75, 2.89, 42.05], [1.46, 5.47, 39.68], [2.75, 2.89, 39.27], [2.75, 2.89, 37.29], [2.75, 2.89, 35.3], [1.46, 5.46, 34.89], [2.75, 2.89, 32.53], [1.46, 5.47, 32.14], [1.46, 5.48, 30.17], [-2.35, 6.78, 28.24], [2.74, 2.88, 27.63]], "relaxed_positions_A": [[3.93, 4.03, 6.86], [-0.71, 7.25, 6.86], [-0.12, 3.25, 7.79], [-3.1, 6.47, 7.79], [2.53, 2.61, 8.18], [0.69, 5.83, 8.18], [3.93, 5.73, 10.21], [-0.71, 8.95, 10.21], [-6.41, 6.42, 10.81], [3.18, 3.2, 10.8], [-3.91, 7.13, 11.53], [0.69, 3.91, 11.53], [3.91, 3.91, 13.38], [-0.69, 7.13, 13.38], [0.0, 3.22, 14.07], [-3.22, 6.44, 14.07], [2.53, 2.53, 14.75], [0.69, 5.76, 14.75], [3.91, 5.76, 16.6], [-0.69, 8.98, 16.6], [0.0, 0.0, 17.29], [3.22, 3.22, 17.29], [-3.91, 7.13, 17.97], [0.69, 3.91, 17.97], [3.91, 3.92, 19.82], [-0.7, 7.14, 19.82], [-0.04, 3.22, 20.55], [-3.19, 6.43, 20.56], [2.51, 2.53, 21.15], [0.71, 5.75, 21.14], [3.91, 5.84, 23.19], [-0.71, 9.05, 23.2], [-6.31, 6.51, 23.58], [3.08, 3.28, 23.57], [-3.93, 7.28, 24.53], [0.7, 4.05, 24.55], [-2.51, 4.03, 6.86], [-0.71, 0.81, 6.86], [-0.12, 9.69, 7.79], [3.34, 6.47, 7.79], [2.53, 9.05, 8.18], [-5.75, 5.83, 8.18], [-2.51, 5.73, 10.21], [-0.71, 2.51, 10.21], [0.03, 6.42, 10.81], [3.18, 9.64, 10.8], [2.53, 7.13, 11.53], [0.69, 10.35, 11.53], [-2.53, 3.91, 13.38], [-0.69, 0.69, 13.38], [0.0, 9.66, 14.07], [3.22, 6.44, 14.07], [2.53, 8.98, 14.75], [-5.76, 5.76, 14.75], [-2.53, 5.76, 16.6], [-0.69, 2.53, 16.6], [0.0, 6.44, 17.29], [-3.22, 3.22, 17.29], [2.53, 7.13, 17.97], [0.69, 10.35, 17.97], [-2.53, 3.92, 19.82], [-0.69, 0.7, 19.82], [-0.04, 9.66, 20.55], [3.26, 6.44, 20.55], [2.51, 8.97, 21.16], [-5.74, 5.75, 21.15], [-2.53, 5.84, 23.21], [-0.69, 2.63, 23.2], [0.13, 6.48, 23.58], [3.08, 9.72, 23.59], [2.52, 7.28, 24.51], [0.68, 10.49, 24.51], [-4.96, 5.47, 46.86], [0.19, 1.61, 46.35], [0.19, 1.61, 44.38], [2.76, 9.33, 42.41], [-4.97, 5.47, 42.0], [0.18, 1.6, 39.64], [-4.97, 5.47, 39.23], [-4.97, 5.47, 37.24], [-4.97, 5.47, 35.26], [0.18, 1.6, 34.85], [-4.97, 5.47, 32.48], [0.18, 1.6, 32.08], [0.18, 1.6, 30.11], [2.77, 9.34, 28.12], [-4.94, 5.49, 27.73], [-1.1, 4.18, 46.86], [-2.38, 6.76, 46.35], [-2.39, 6.76, 44.38], [0.18, 1.6, 42.41], [-1.11, 4.18, 42.0], [-2.39, 6.76, 39.64], [-1.11, 4.18, 39.23], [-1.11, 4.18, 37.24], [-1.11, 4.18, 35.26], [-2.39, 6.75, 34.85], [-1.11, 4.18, 32.48], [-2.39, 6.75, 32.09], [-2.36, 6.76, 30.13], [0.19, 1.6, 28.14], [-1.09, 4.19, 27.68], [0.19, 8.05, 46.86], [-1.1, 10.63, 46.35], [-1.1, 10.62, 44.38], [1.47, 5.47, 42.41], [0.18, 8.04, 42.0], [-1.11, 10.62, 39.64], [0.18, 8.04, 39.23], [0.18, 8.04, 37.24], [0.18, 8.04, 35.26], [-1.11, 10.62, 34.85], [0.18, 8.04, 32.48], [-1.11, 10.62, 32.08], [-1.11, 10.62, 30.12], [1.47, 5.49, 28.13], [0.19, 8.1, 27.62], [4.05, 6.76, 46.86], [2.77, 9.34, 46.35], [2.76, 9.34, 44.38], [-1.11, 10.62, 42.41], [4.05, 6.75, 42.0], [2.76, 9.33, 39.64], [4.05, 6.76, 39.23], [4.05, 6.75, 37.24], [4.05, 6.75, 35.26], [2.76, 9.33, 34.85], [4.05, 6.76, 32.48], [2.76, 9.33, 32.06], [2.77, 9.33, 30.09], [-1.11, 10.62, 28.16], [4.05, 6.75, 27.69], [2.76, 2.9, 46.86], [1.48, 5.47, 46.35], [1.47, 5.47, 44.38], [-2.39, 6.75, 42.41], [2.76, 2.89, 42.0], [1.47, 5.47, 39.64], [2.76, 2.89, 39.23], [2.76, 2.89, 37.24], [2.76, 2.89, 35.26], [1.47, 5.47, 34.85], [2.76, 2.89, 32.48], [1.47, 5.47, 32.06], [1.46, 5.48, 30.1], [-2.35, 6.78, 28.16], [2.75, 2.88, 27.7]], "largest_force_eV_per_A": 0.022}, "run_times": ["structure search with the learned potential PET-MAD and D3 (147 atoms): 274 s on 16 vCPUs (AMD EPYC).", "r²SCAN+rVV10 potentials and edges of a bulk crystal in our DFT code, 2 runs (5 to 12 atoms): 5 to 12 s each on 16 vCPUs (AMD EPYC, Intel Xeon).", "HSE06 band edges of a bulk crystal in our DFT code, 2 runs (5 to 12 atoms): 8 to 14 s each on 16 vCPUs (AMD EPYC).", "r²SCAN+rVV10 relaxation of a slab in our DFT code, 3 runs (72 to 147 atoms): 86 to 740 s each on 16 vCPUs (Intel Xeon).", "r²SCAN+rVV10 single point of a slab in our DFT code, 3 runs (72 to 147 atoms): 20 to 344 s each on 16 vCPUs (AMD EPYC, Intel Xeon)."]}